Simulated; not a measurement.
{"series": "Adsorption of AcOH on monoclinic HfO₂(001)", "what_changes": "how the surface is ended", "about": "These values are gathered from the members' own records, and the series may have further members that aren't given here. A pair of members is compared in the methods that have both. The methods disagree on it if two put it in opposite orders, each by more than any stated margin, and it's otherwise too close to tell if one is within that margin. Signs are counted likewise. A percentage is null where the mean size is within the margin. Agreement between methods doesn't show that they're right.", "quantities": [{"quantity": "adsorption energy, in eV", "methods_and_checks": ["Plane-wave PAW DFT, with one adsorbate in a periodic slab's cell. A learned potential proposed the poses, r²SCAN+rVV10 relaxed the best, and the other functionals took its lowest structure, which they relaxed again on metals and left as it was elsewhere, so another form may be lower in them. Each value is for the lowest structure found in which the adsorbate stays whole, counted from the clean slab and the free adsorbate, and is negative for binding. A member that reacted in every start, or in effect in its lowest structure, is missing. Reactions weren't searched for and no barrier was calculated, so a member with no remark on a lower product may be only metastable too. Members can also differ in their cell, as each one's coverage shows, and unlike surfaces in their slab's thickness and in how fully they're ended."], "members": [{"member": "bare monoclinic HfO₂(001)", "note": "0.9 per nm²; O bonded to the surface's Hf at 1.99 Å, hydrogen-bonded, with 1 Hf–O bond of the slab opened; counted from a metastable form of the clean slab; the search also met a lower product of a reaction, at -3.71 eV in r²SCAN+rVV10", "r²SCAN+rVV10": -2.92, "rev-vdW-DF2": -2.45, "RPBE-D3": -1.9, "HSE06-D3": -2.91, "ωB97M-V": -2.97}, {"member": "fluorinated monoclinic HfO₂(001), with 7.6 bridging F per nm²", "note": "0.9 per nm²; O bonded to the surface's Hf at 2.17 Å, hydrogen-bonded; counted from a metastable form of the clean slab; its class is unchecked against measurements", "r²SCAN+rVV10": -1.71, "rev-vdW-DF2": -1.49, "RPBE-D3": -1.24, "HSE06-D3": -1.64, "ωB97M-V": -1.67}, {"member": "aminated monoclinic HfO₂(001), with 3.8 bridging NH₂ and 3.8 bridging OH per nm²", "note": "0.9 per nm²; O bonded to the surface's Hf at 2.13 Å, hydrogen-bonded, with 1 Hf–N bond of the slab opened; counted from a metastable form of the clean slab; the search also met a lower product of a reaction, at -1.85 eV in r²SCAN+rVV10; its class is unchecked against measurements", "r²SCAN+rVV10": -1.19, "rev-vdW-DF2": -0.96, "RPBE-D3": -0.61, "HSE06-D3": -1.16, "ωB97M-V": -1.26}, {"member": "hydroxylated monoclinic HfO₂(001), with 7.6 bridging OH per nm²", "note": "0.9 per nm²; O bonded to the surface's Hf at 2.29 Å, hydrogen-bonded; the search also met a lower product of a reaction, at -1.72 eV in r²SCAN+rVV10; its class is unchecked against measurements", "r²SCAN+rVV10": -1.39, "rev-vdW-DF2": -1.2, "RPBE-D3": -1.03, "HSE06-D3": -1.29, "ωB97M-V": -1.33}], "agreement": {"margin": 0.05, "all methods": {"on_each_member's_sign": {"agree": 4, "disagree": 0}, "on_each_pair's_order": {"agree": 6, "disagree": 0}}, "rev-vdW-DF2 against r²SCAN+rVV10": {"on_each_member's_sign": {"agree": 4, "disagree": 0}, "on_each_pair's_order": {"agree": 6, "disagree": 0}, "mean_difference": 0.277, "mean_absolute_difference_as_percent_of_the_mean_size": 15.4, "mean_absolute_difference_in_changes_between_members_as_percent_of_their_mean_size": 15.4}, "RPBE-D3 against r²SCAN+rVV10": {"on_each_member's_sign": {"agree": 4, "disagree": 0}, "on_each_pair's_order": {"agree": 6, "disagree": 0}, "mean_difference": 0.607, "mean_absolute_difference_as_percent_of_the_mean_size": 33.7, "mean_absolute_difference_in_changes_between_members_as_percent_of_their_mean_size": 37.9}, "HSE06-D3 against r²SCAN+rVV10": {"on_each_member's_sign": {"agree": 4, "disagree": 0}, "on_each_pair's_order": {"agree": 6, "disagree": 0}, "mean_difference": 0.0525, "mean_absolute_difference_as_percent_of_the_mean_size": 2.9, "mean_absolute_difference_in_changes_between_members_as_percent_of_their_mean_size": 5.6}, "ωB97M-V against r²SCAN+rVV10": {"on_each_member's_sign": {"agree": 4, "disagree": 0}, "on_each_pair's_order": {"agree": 6, "disagree": 0}, "mean_difference": -0.005, "mean_absolute_difference_as_percent_of_the_mean_size": 3.1, "mean_absolute_difference_in_changes_between_members_as_percent_of_their_mean_size": 8.7}}}]}